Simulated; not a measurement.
{"property": "cleavage with guests", "host": "Ge", "host_structure": "diamond-cubic", "plane": "(1 0 0)", "guest": "B on Ge sites", "coverage": "1.55 per nm², which is 1 in 4 of the plane's own cells", "series": ["The cleavage of diamond-cubic Ge on (1 0 0), with guests on Ge sites, 1 in 4 cells", "The cleavage of diamond-cubic Ge on (1 0 0), with B on Ge sites"], "definition": "The guests lie in an ordered sheet at the cut. The work of separation is the energy to part the crystal at a cut, per unit area, and so is the sum of the two new faces' energies. The rigid one moves the two sides apart with no atom relaxed, and the traction is its slope with the opening. The relaxed work's change for each guest is the guest's energy on the new face less that in the crystal, which is the segregation energy in Rice and Wang's theory of embrittlement. A negative one weakens the crystal. The number of guests is fixed, as in a fast fracture, and every cell is neutral. The relaxed work takes them from their lowest form in the crystal to their lowest on a face, and the rigid one parts the crystal as it has relaxed around them. The rigid values are those of one cut. The cut one layer further along, or one that leaves the guests on the other half, can be weaker. Other defects of the same atoms in the crystal, such as an interstitial guest beside a vacancy, weren't searched, and may be lower. The z axis is the plane's normal, so a slab's upper face is (1 0 0).", "method": "r²SCAN in VASP 6.6.1 (a patched build), on 48 sites that are 17.0 Å thick, in a cell of 8.03 × 8.03 Å, with about 12.5 Å of vacuum once they're apart. The learned potential PET-MAD ranked the plane's cuts, of which r²SCAN's lowest was taken, and searched the clean faces for a reconstruction in this cell. It then relaxed the guest from the faces' outermost Ge sites, and from each sort of Ge site in the crystal, in 99 relaxations. r²SCAN relaxed the lowest forms, and every value and structure here is DFT's. In the crystal the plane's lattice and the cell's lean were held, and its height relaxed on the coarser mesh, so the traction at no opening isn't quite zero. Moments were tried with the guest in the crystal and on a face. Proposed forms in which a layer peels off, or a whole dense plane of a clean face slides onto other sites, were left out, since in a metastable crystal they begin another phase. The slab's middle, with 16 of its atoms, was held as in the crystal. The rest was relaxed on 8 k-points, and the energy is on 16 k-points, with Gaussian smearing of 0.1 eV and, where its faces differ, a dipole correction. A relaxation had that only if the slab has a gap and its two vacuum levels differ by over 1 eV. The closed cell has the same points in the plane, and its cut was opened by lengthening its third vector, with fewer points along that as it opens. All values are from plane waves to 600 eV and the PAW datasets Ge_d_GW and B_GW. Stresses were corrected for the basis's Pulay stress. Moments, parallel on each face, were tried on the atoms that lose bonds, in the rigid cut and in any low slab with a gap under 0.6 eV. A magnetic state is given if it's over 4 meV lower, so where moments are just setting in, a traction can be too high by a few per cent of the peak. PBEsol and r²SCAN+rVV10 repeated the key energies, and the traction at r²SCAN's peak, as single points on its structures, strained to their own lattices, but for r²SCAN+rVV10, which is on r²SCAN's. HSE06 repeated the relaxed work on the unstrained structures and 4 k-points, with r²SCAN's change to the finer mesh added. The other functionals had the starting moments of r²SCAN's magnetic states, and tried no others. Bader's charges are from critic2. In Si's buckled faces they make the raised atoms positive, though those are usually held to take the electrons, so they aren't a measure of how the dangling bonds are filled. Neighbours are listed out to 3.00 Å, or to 1.22 times the nearest one's distance if that is more, and gaps are those on the k-mesh. There is no spin–orbit coupling, zero-point motion or temperature.", "known_errors": "Values of this sort haven't been checked against measurements. In a few tests, a finer k-mesh, a thicker slab or single points in a second code, our DFT code, moved a guest's change in the relaxed work by about 0.01 eV, or under 1% of its cell's work. A harder search of 9 random cases moved none by over 0.01 eV. Those forms are included, but a face, or a guest on a site, may have a lower one too. The changes in the rigid work and the traction depend far more on the guest's form, and on how it lies to the cut: with N in AlN, two equally low forms give the first as 0.0 and −1.0 eV. ", "doubts": ["Some of these results are doubtful; see the notes after them."], "change_in_the_relaxed_work_eV_per_guest": {"r2SCAN": 0.06, "PBEsol": 0.22, "r2SCAN+rVV10": 0.09, "HSE06": -0.04}, "agreement_on_that_change": "The methods disagree on the sign. They span 0.26 eV, or 254% of their mean size.", "change_in_the_relaxed_work_percent": {"r2SCAN": 0.8, "PBEsol": 2.8, "r2SCAN+rVV10": 0.9, "HSE06": -0.5}, "change_in_the_rigid_work_eV_per_guest": {"r2SCAN": 1.16, "PBEsol": 1.45, "r2SCAN+rVV10": 1.09}, "change_in_the_peak_traction_percent": {"r2SCAN": 1.6, "PBEsol": 7.2, "r2SCAN+rVV10": 2.9}, "agreement_on_the_traction's_change": "The methods agree on the sign. They span 5.6 percentage points, or 144% of their mean size.", "relaxed_work_of_separation_J_per_m2": {"with_guests": {"r2SCAN": 2.15, "PBEsol": 1.989, "r2SCAN+rVV10": 2.43, "HSE06": 2.04}, "clean": {"r2SCAN": 2.13, "PBEsol": 1.935, "r2SCAN+rVV10": 2.41, "HSE06": 2.05}}, "peak_traction_GPa": {"with_guests": {"r2SCAN": 24.3, "PBEsol": 22.4, "r2SCAN+rVV10": 25.1}, "clean": {"r2SCAN": 23.9, "PBEsol": 20.9, "r2SCAN+rVV10": 24.4}}, "cut": {"bonds_broken_in_the_cell": "8 Ge–Ge of 2.46 Å", "outermost_atoms": "4 Ge on both faces", "gap_between_its_atomic_planes_ang": 1.42}, "perfect_crystal_r2SCAN": {"space_group": "Fd-3m (227)", "conventional_cell_to_which_the_indices_refer": {"a_ang": 5.681}, "gap_eV": 0.31, "atoms": [{"element": "Ge", "neighbours_ang": "4 Ge at 2.460", "bader_charge_e": 0.0}]}, "guest_in_the_crystal_r2SCAN": {"distance_from_the_cut's_middle_ang": 0.65, "neighbours_ang": "4 Ge at 2.165", "bader_charge_e": -0.31, "expansion_along_the_normal_on_the_coarser_mesh_ang": -0.21, "that_on_the_finer_mesh_estimated_from_its_remaining_stress_ang": -0.24, "gap_eV": 0.0, "starts_on_the_coarser_mesh": [{"start": "one of the search's", "ended": "as the one given"}, {"start": "a shake of the best", "energy_eV": 0.0}], "structure": {"cell_ang": [[8.034, 0.0, 0.0], [0.0, 8.034, 0.0], [0.0, 0.0, 16.83]], "atoms_ang": ["Ge -0.018 2.009 0.697", "Ge 4.046 4.070 2.030", "Ge 2.009 4.058 3.418", "Ge 6.026 6.026 4.905", "Ge 4.009 6.026 6.312", "Ge 8.047 8.047 7.714", "Ge 6.026 8.042 9.115", "Ge 10.043 10.043 10.618", "Ge 7.993 10.043 12.010", "Ge 12.104 12.081 13.397", "Ge 10.043 12.069 14.731", "Ge -0.218 6.026 0.516", "Ge 4.046 7.981 2.030", "Ge 2.009 7.993 3.418", "Ge 6.026 10.043 4.890", "Ge 3.998 10.043 6.274", "Ge 8.047 12.039 7.714", "Ge 6.026 12.043 9.115", "Ge 10.043 14.060 10.538", "Ge 8.032 14.060 11.944", "Ge 12.104 16.039 13.397", "Ge 10.043 16.050 14.731", "Ge 14.060 18.077 16.092", "Ge 4.035 2.009 0.697", "Ge 8.005 4.070 2.030", "Ge 6.026 4.019 3.483", "Ge 10.043 6.026 4.887", "Ge 8.042 6.026 6.312", "Ge 12.039 8.047 7.714", "Ge 10.043 8.053 9.154", "Ge 14.060 10.043 10.541", "Ge 12.092 10.043 12.010", "Ge 16.015 12.081 13.397", "Ge 14.060 12.269 14.912", "Ge 18.077 14.060 16.166", "Ge 4.235 6.026 0.516", "Ge 8.005 7.981 2.030", "Ge 6.026 8.032 3.483", "Ge 10.043 10.043 4.809", "Ge 8.053 10.043 6.274", "Ge 12.039 12.039 7.714", "Ge 10.043 12.032 9.154", "Ge 14.060 14.060 10.522", "Ge 12.053 14.060 11.944", "Ge 16.015 16.039 13.397", "Ge 14.060 15.850 14.912", "Ge 18.077 18.077 16.129", "B 14.060 14.060 16.129"]}}, "guest_on_a_face_r2SCAN": {"face": "upper", "height_over_the_host's_outermost_atom_ang": -1.07, "neighbours_ang": "1 Ge at 2.052, 2 Ge at 2.073", "bader_charge_e": -0.3, "slab_gap_eV": 0.0, "work_function_eV": {"upper_face": 4.47, "lower_face": 4.7}, "starts_on_the_coarser_mesh": [{"start": "one of the search's", "ended": "as the one given"}, {"start": "one of the search's", "energy_eV": 0.55, "face": "upper", "height_over_the_host's_outermost_atom_ang": -0.92, "neighbours_ang": "3 Ge at 2.079"}, {"start": "a trial of moments", "energy_eV": 0.5, "face": "upper", "height_over_the_host's_outermost_atom_ang": -0.91, "neighbours_ang": "1 Ge at 2.074, 2 Ge at 2.090", "moment_muB": 0.12}, {"start": "a shake of the best", "energy_eV": 0.0}], "structure": {"cell_ang": [[8.034, 0.0, 0.0], [0.0, 8.034, 0.0], [0.0, 0.0, 28.1]], "atoms_ang": ["Ge -0.991 2.008 6.828", "Ge 4.091 3.893 7.610", "Ge 2.005 4.016 8.972", "Ge 6.035 6.025 10.573", "Ge 4.017 6.025 11.931", "Ge 8.034 8.033 13.351", "Ge 6.026 8.033 14.771", "Ge 10.043 10.042 16.192", "Ge 8.032 10.042 17.679", "Ge 12.100 12.049 18.927", "Ge 10.155 11.871 20.535", "Ge 13.522 14.059 22.099", "Ge -0.633 6.025 6.006", "Ge 4.091 8.156 7.610", "Ge 2.005 8.033 8.972", "Ge 6.016 10.042 10.573", "Ge 4.017 10.042 11.931", "Ge 8.034 12.050 13.351", "Ge 6.026 12.050 14.771", "Ge 10.043 14.059 16.192", "Ge 8.049 14.059 17.705", "Ge 12.100 16.069 18.927", "Ge 10.155 16.247 20.535", "Ge 13.031 18.076 21.304", "Ge 4.642 2.008 6.006", "Ge 7.953 4.139 7.610", "Ge 6.022 4.017 9.188", "Ge 10.048 6.025 10.442", "Ge 8.034 6.025 11.931", "Ge 12.051 8.033 13.351", "Ge 10.043 8.033 14.771", "Ge 14.060 10.042 16.192", "Ge 12.047 10.042 17.546", "Ge 16.094 12.033 19.170", "Ge 13.996 12.152 20.526", "Ge 19.154 14.059 21.324", "Ge 4.999 6.025 6.828", "Ge 7.953 7.911 7.610", "Ge 6.022 8.033 9.188", "Ge 10.034 10.042 10.442", "Ge 8.034 10.042 11.931", "Ge 12.051 12.050 13.351", "Ge 10.043 12.050 14.771", "Ge 14.060 14.059 16.192", "Ge 12.048 14.059 17.541", "Ge 16.094 16.085 19.170", "Ge 13.996 15.965 20.526", "B 19.032 18.076 21.028"]}}, "clean_slab_r2SCAN": {"slab_gap_eV": 0.09, "work_function_eV": 4.73, "largest_move_from_the_crystal's_sites_ang": 1.14, "gain_over_the_plane's_own_cell_by_reconstructing_J_per_m2": 1.08}, "rigid_opening_with_guests_r2SCAN": {"columns": ["opening_ang", "energy_J_per_m2", "traction_GPa", "gap_eV", "largest_moment_muB"], "rows": ["0 | 0.0 | 0.47 | 0.0 | –", "0.25 | 0.186 | 13.8 | 0.0 | –", "0.45 | 0.529 | 19.7 | 0.0 | –", "0.65 | 0.957 | 23.1 | 0.0 | –", "0.83 | 1.389 | 24.3 | 0.0 | –", "0.9 | 1.558 | 24.0 | 0.0 | –", "1.4 | 2.565 | 15.8 | 0.0 | –", "2.2 | 3.359 | 5.0 | 0.0 | 0.4", "apart | 3.711 | – | 0.0 | 0.45"]}, "rigid_opening_clean_r2SCAN": {"columns": ["opening_ang", "energy_J_per_m2", "traction_GPa", "gap_eV", "largest_moment_muB"], "rows": ["0 | 0.0 | 0.12 | 0.31 | –", "0.25 | 0.212 | 15.4 | 0.05 | –", "0.45 | 0.605 | 22.7 | 0.0 | –", "0.58 | 0.913 | 23.9 | 0.0 | –", "0.65 | 1.08 | 23.6 | 0.0 | –", "0.9 | 1.643 | 21.6 | 0.0 | –", "1.4 | 2.495 | 12.0 | 0.0 | –", "2.2 | 3.144 | 4.53 | 0.0 | –", "apart | 3.425 | – | 0.0 | 0.09"]}, "notes_on_the_results": {"doubts": ["From either of two starts, a single point for PBEsol's value kept under half the moments of the state that it repeats, so it may be another magnetic state's.", "From either of two starts, a single point for r²SCAN+rVV10's value kept under half the moments of the state that it repeats, so it may be another magnetic state's.", "Even in the plane's own cell, the clean faces are a reconstruction that the search found, and which may need heat to form. Relaxed as they were cut, their work without spin is 0.26 J/m², or 12%, higher."]}, "run_times": ["r²SCAN relaxation of the crystal, in VASP (2 atoms): 154 s on 16 vCPUs (AMD EPYC).", "a search of cuts and their faces on the learned potential PET-MAD (12 atoms): 70 s on 16 vCPUs (AMD EPYC).", "r²SCAN relaxation of a slab, in VASP, 3 runs (12 atoms): 279 to 851 s each on 16 vCPUs (AMD EPYC).", "r²SCAN trial of moments, in VASP, 2 runs (12 atoms): 394 to 609 s each on 16 vCPUs (AMD EPYC).", "r²SCAN relaxation of a slab, from a shake, in VASP (12 atoms): 970 s on 16 vCPUs (AMD EPYC).", "a search of faces in a wider cell on the learned potential PET-MAD (48 atoms): 717 s on 16 vCPUs (AMD EPYC).", "r²SCAN relaxation of a slab, in VASP, 5 runs (48 atoms): 3,324 to 11,987 s each on 32 vCPUs (AMD EPYC, Intel Xeon).", "r²SCAN trial of moments, in VASP, 6 runs (48 atoms): 1,338 to 6,096 s each on 32 vCPUs (AMD EPYC, Intel Xeon).", "r²SCAN relaxation of a slab, from a shake, in VASP, 2 runs (48 atoms): 5,088 to 9,220 s each on 32 vCPUs (AMD EPYC).", "a search of a guest's sites on the learned potential PET-MAD (48 atoms): 311 s on 16 vCPUs (AMD EPYC).", "r²SCAN single point of the closed cell, in VASP, 5 runs (48 atoms): 342 to 2,973 s each on 32 vCPUs (AMD EPYC, Intel Xeon).", "r²SCAN single point of a slab, in VASP, 6 runs (48 atoms): 1,303 to 9,535 s each on 32 vCPUs (AMD EPYC).", "r²SCAN single point of a partly opened cut, in VASP, 14 runs (48 atoms): 1,970 to 30,182 s each on 32 vCPUs (AMD EPYC, Intel Xeon).", "PBEsol relaxation of the crystal, in VASP (2 atoms): 26 s on 16 vCPUs (AMD EPYC).", "PBEsol single point of the closed cell, in VASP, 2 runs (48 atoms): 540 to 884 s each on 32 vCPUs (AMD EPYC).", "PBEsol single point of a slab, in VASP, 6 runs (48 atoms): 2,096 to 7,598 s each on 32 vCPUs (AMD EPYC, Intel Xeon).", "PBEsol single point of a partly opened cut, in VASP, 2 runs (48 atoms): 1,689 to 2,088 s each on 32 vCPUs (AMD EPYC).", "r²SCAN+rVV10 single point of the closed cell, in VASP, 2 runs (48 atoms): 1,423 to 1,536 s each on 32 vCPUs (AMD EPYC).", "r²SCAN+rVV10 single point of a slab, in VASP, 5 runs (48 atoms): 3,956 to 28,824 s each on 32 vCPUs (AMD EPYC, Intel Xeon).", "r²SCAN+rVV10 single point of a partly opened cut, in VASP, 2 runs (48 atoms): 4,751 to 11,157 s each on 32 vCPUs (AMD EPYC, Intel Xeon).", "HSE06 single point of the closed cell, in VASP, 2 runs (48 atoms): 8,569 to 15,636 s each on 32 vCPUs (AMD EPYC).", "HSE06 single point of a slab, in VASP, 2 runs (48 atoms): 14,562 to 14,853 s each on 32 vCPUs (AMD EPYC).", "r²SCAN relaxation of the crystal with its guest, in VASP (48 atoms): 6,104 s on 32 vCPUs (AMD EPYC).", "r²SCAN relaxation of the crystal with its guest, from a shake, in VASP (48 atoms): 17,097 s on 32 vCPUs (Intel Xeon)."]}